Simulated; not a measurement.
{"formula": "Ta3RuAl2C", "space_group": "Fd-3m", "property": "orbital make-up of the electronic states", "method": {"name": "r²SCAN, with Löwdin's projections of the states", "program": "our DFT code", "known_error": "In our tests on 61 crystals, our DFT code and VASP agreed within 0.05 eV on a centre and 1 point on a share nine times in ten, but another choice of orbitals often changes a share by 10 to 60% of itself, and typically moves a centre by 0.1 eV, or by 0.3 for an early metal's d and 0.7 for a metal's p."}, "notes": ["Our DFT code projects the states on free atoms' orbitals, made orthogonal by Löwdin's method, and our own script averages over energy, so counts and shares are approximate.", "A shell's centre is the mean energy of the middle 80% of its filled states, over all its element's atoms, and its marks are the means around their 10% and 90% points. Its count includes its share of the bonds, so a formally empty shell has one too.", "Energies are from the Fermi level, and states are counted down to −12 eV, or −17 for Ta 5d, Al 3p and C 2p. A shell may have gaps between its marks, so its centre is a mean and needn't be a level. Weight in a distant band can pull a mark far out, and the centre too.", "Densities of states are of both spins, and are converged to about 5%, except beside narrow peaks and in dips. Those at the Fermi level are averaged over about 0.1 eV, so beside a steep edge they take in its tail.", "The rest of the states lies in shells that aren't named, such as most elements' outer s, or in no orbital, as between the atoms. Most metals' empty p shells aren't projected on, so their neighbours' counts and shares take in part of that weight.", "These states are calculated without spin–orbit coupling, which would split Ta 5d."], "structure": {"origin_choice": 2, "cell": {"a": 11.675}, "sites": [["Ta", "48f", 0.4345, 0.125, 0.125], ["Ru", "16c", 0, 0, 0], ["Al", "32e", 0.208, 0.208, 0.208], ["C", "16d", 0.5, 0.5, 0.5]], "relaxed_in": "r²SCAN", "starting_structure": "a guess, made by putting other elements into another crystal's structure, and relaxing or resizing it with learned potentials"}, "values": {"filled_shells": {"Ta 5d": {"electrons_per_atom": 3.9, "centre_eV": -2.93, "lower_mark_eV": -6.8, "upper_mark_eV": -0.7}, "Ru 4d": {"electrons_per_atom": 7.5, "centre_eV": -2.73, "lower_mark_eV": -4.9, "upper_mark_eV": -1.0}, "Al 3p": {"electrons_per_atom": 2.3, "centre_eV": -3.44, "lower_mark_eV": -7.2, "upper_mark_eV": -0.8}, "C 2p": {"electrons_per_atom": 3.3, "centre_eV": -4.68, "lower_mark_eV": -6.7, "upper_mark_eV": -2.9}}, "states_at_the_fermi_level_per_eV_per_atom": 0.29, "mean_states_per_eV_per_atom_in_ranges_from_the_fermi_level": {"−1.5 to 0 eV": 0.56, "−0.3 to 0 eV": 0.43, "0 to 0.3 eV": 0.2, "0 to 1.5 eV": 0.43}, "shares_at_the_fermi_level_percent": {"Ta 5d": 58, "Ru 4d": 24, "Al 3p": 10, "C 2p": 2, "the rest": 7}, "states_at_the_fermi_level_per_eV_per_atom_of_its_element": {"Ta 5d": 0.39, "Ru 4d": 0.48, "Al 3p": 0.1, "C 2p": 0.041}}, "ground_state": {"method": "r²SCAN", "program": "our DFT code", "energy_above_hull_meV_per_atom": 0, "magnetic_order": "none"}, "notes_on_the_results": {"notes": ["Within 1.5 eV of the Fermi level the density of states, per eV and atom and averaged over about 0.1 eV, is highest (0.78) at −1.30 eV. It stays above half of that from −2.53 to −0.63 eV, which reaches beyond those 1.5 eV. Within 1.5 eV of the Fermi level it is lowest (0.17) at +0.15 eV."]}, "run_times": {"this_property": ["Our DFT code, r²SCAN single point with density of states (28 atoms, 6×6×6 k-mesh, 10×10×10 k-mesh for the density of states): 23 s on 16 vCPUs (AMD EPYC)."]}}